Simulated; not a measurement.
{"property": "segregation of a dopant, solute or vacancy to a planar fault", "host": "GaN", "host_structure": "wurtzite", "fault": "I2 stacking fault on (0 0 0 1)", "guest": "Sb on a site of N, neutral", "series": ["Guests on sites of N at the I2 stacking fault on (0 0 0 1) in wurtzite GaN"], "definition": "A segregation energy is that of the cell with the guest at a site, less that with it at the reference, 12.6 Å from the fault's middle. A negative one means that the fault binds the guest. The record is for this charge alone, which needn't be the stable one.", "method": "r²SCAN, with plane waves and PAW, in a fixed periodic cell of 240 sites, in which the faults lie 26 Å apart and the guest 11.0 Å from its images. The learned potential PET-MAD, which knows no charge, relaxed 24 starts, with the guest or its neighbours pushed off each site. r²SCAN relaxed every atom, from each ideal site, shaken and without symmetry. The plane waves faded out smoothly about a cutoff of 510 eV, with Gaussian smearing of 0.01 eV, and energies are taken to zero width. The k-mesh was 2×2×1, shifted off Γ. The DFT code's search for lower electronic states ran on each final structure, and included magnetic ones. HSE06 and PBEsol repeated the main sites as single points on r²SCAN's structures, at 480 and 480 eV. The structures were scaled by 1.000 for PBEsol, which brings the pure host to that functional's own volume. There is no spin–orbit coupling, and no vibration or temperature. Neighbours are listed out to 2.37 Å, or to 1.22 times the nearest one's distance if that is more.", "known_errors": "No segregation energy has been checked against a measurement. Wider or longer cells moved ten guests' energies by 0.003 eV (3%) on average, and at most by 0.019. A search with about three times the starts, and harder shakes, changed one of 32 cases drawn at random by over 0.01 eV: an interstitial H, by 0.08. None of those guests had a lone pair.", "segregation_energy_on_the_site_nearest_the_fault's_middle_eV": {"r2SCAN": -0.138, "HSE06": -0.166, "PBEsol": -0.108}, "agreement": "The methods agree on the sign. They span 0.058, or 42% of their mean size.", "sites": [{"height_ang": -0.32, "segregation_energy_eV": {"r2SCAN": -0.138, "HSE06": -0.166, "PBEsol": -0.108}, "r2SCAN": {"without_the_guest": {"stacking": "cubic", "neighbours_ang": "3 Ga at 1.947, 1 Ga at 1.954", "bader_charge_e": -1.66}, "neighbours_ang": "3 Ga at 2.365, 1 Ga at 2.382", "move_off_the_site_ang": 0.04, "bader_charge_e": -0.67, "gap_on_a_mesh_that_misses_the_band_edges_eV": 2.25}}, {"height_ang": 2.27, "segregation_energy_eV": {"r2SCAN": -0.036, "HSE06": -0.049, "PBEsol": -0.02}, "r2SCAN": {"without_the_guest": {"stacking": "cubic", "neighbours_ang": "3 Ga at 1.947, 1 Ga at 1.954", "bader_charge_e": -1.66}, "neighbours_ang": "4 Ga at 2.368", "move_off_the_site_ang": 0.05, "bader_charge_e": -0.69, "gap_on_a_mesh_that_misses_the_band_edges_eV": 2.3}}, {"height_ang": -2.92, "segregation_energy_eV": {"r2SCAN": -0.085}, "r2SCAN": {"without_the_guest": {"stacking": "hexagonal", "neighbours_ang": "3 Ga at 1.946, 1 Ga at 1.952", "bader_charge_e": -1.66}, "neighbours_ang": "3 Ga at 2.366, 1 Ga at 2.386", "move_off_the_site_ang": 0.02, "bader_charge_e": -0.68, "gap_on_a_mesh_that_misses_the_band_edges_eV": 2.19}}, {"height_ang": 4.87, "segregation_energy_eV": {"r2SCAN": 0.018}, "r2SCAN": {"without_the_guest": {"stacking": "hexagonal", "neighbours_ang": "3 Ga at 1.946, 1 Ga at 1.952", "bader_charge_e": -1.67}, "neighbours_ang": "4 Ga at 2.370", "move_off_the_site_ang": 0.04, "bader_charge_e": -0.7, "gap_on_a_mesh_that_misses_the_band_edges_eV": 2.31}}, {"height_ang": -10.69, "segregation_energy_eV": {"r2SCAN": 0.0}, "r2SCAN": {"without_the_guest": {"stacking": "hexagonal", "neighbours_ang": "3 Ga at 1.946, 1 Ga at 1.952", "bader_charge_e": -1.67}, "neighbours_ang": "3 Ga at 2.370, 1 Ga at 2.381", "move_off_the_site_ang": 0.06, "bader_charge_e": -0.71, "gap_on_a_mesh_that_misses_the_band_edges_eV": 2.24}}, {"height_ang": 12.64, "role": "the reference", "stands_at_eV": 0.0, "r2SCAN": {"without_the_guest": {"stacking": "hexagonal", "neighbours_ang": "3 Ga at 1.946, 1 Ga at 1.952", "bader_charge_e": -1.67}, "neighbours_ang": "3 Ga at 2.370, 1 Ga at 2.381", "move_off_the_site_ang": 0.06, "bader_charge_e": -0.71, "gap_on_a_mesh_that_misses_the_band_edges_eV": 2.27}}], "change_in_the_fault's_energy_for_each_percent_of_those_sites_mJ_per_m2": {"about": "It's an estimate for dilute guests spread at random, with no segregation. One part sums the energies on the 4 atomic planes of N nearest the fault, and is uncertain by about 0.4, from the reference alone. The other is from the fault's own stress, as each per cent changes the lattice by +0.359%, taken as alike along all axes.", "r2SCAN": -3.0, "its_parts": {"from_the_sites": -4.4, "from_the_lattice": 1.4}}, "relaxation_volume_at_the_reference_from_the_cell's_pressure_r2SCAN_ang3": 24.5, "clean_fault_r2SCAN": {"energy_mJ_per_m2": 52.3, "expansion_along_the_normal_ang": 0.009, "volume_for_each_site_ang3": 11.38}, "perfect_crystal_r2SCAN": {"space_group": "P6_3mc (186)", "unstrained_cell_to_which_the_indices_refer": {"a_ang": 3.184, "b_ang": 3.184, "c_ang": 5.184, "alpha": 90.0, "beta": 90.0, "gamma": 120.0}, "bulk_modulus_at_fixed_shape_and_sites_GPa": 197, "unstrained_gap_eV": 2.37}, "structures_r2SCAN": {"about": "The atoms are those nearest the guest, in Å from it, with z along the fault's normal.", "cell_ang": [[9.551, -5.514, 0.0], [0.0, 11.029, 0.0], [-1.592, -0.919, 25.93]], "at_a_height_of_-0.32_ang": ["Sb 0.000 0.000 0.000", "Ga 1.920 1.108 0.825", "Ga 0.000 -2.216 0.825", "Ga -1.920 1.108 0.825", "Ga 0.000 -0.001 -2.382", "N 0.000 1.920 -2.683", "N -1.664 -0.961 -2.683", "N 1.663 -0.961 -2.683", "N 1.663 2.860 0.039", "N 3.309 0.009 0.039", "N -1.646 -2.871 0.039", "N 1.646 -2.870 0.039", "N -3.309 0.009 0.039", "N -1.663 2.860 0.039", "N 1.662 0.959 2.752", "N -1.662 0.959 2.752", "N 0.000 -1.920 2.752"], "at_the_reference": ["Sb 0.000 0.000 0.000", "Ga 1.915 1.105 0.851", "Ga -1.916 1.105 0.851", "Ga 0.000 -2.212 0.850", "Ga 0.000 -0.001 -2.381", "Ga 0.000 0.000 3.261", "N -1.662 0.959 -2.679", "N 1.663 0.959 -2.679", "N 0.000 -1.921 -2.679", "N 1.668 2.855 0.060", "N 3.307 0.017 0.060", "N -1.668 2.854 0.060", "N -1.639 -2.873 0.060", "N 1.638 -2.873 0.060", "N -3.307 0.017 0.060", "N -1.658 0.957 2.768", "N 1.658 0.957 2.768", "N 0.000 -1.914 2.768"]}, "run_times": ["r²SCAN relaxation of the perfect crystal, in the DFT code (4 atoms): 12 s on 8 vCPUs (AMD EPYC).", "r²SCAN relaxation of a fault, with single points of it and of the perfect crystal, in the DFT code (20 atoms): 42 s on 16 vCPUs (AMD EPYC).", "a search of a guest's sites and forms on the learned potential PET-MAD (240 atoms): 289 s on 16 vCPUs (AMD EPYC).", "r²SCAN runs of the wide cell without a guest, in the DFT code, 2 runs (240 atoms): 46 to 125 s each on 16 vCPUs (AMD EPYC, Intel Xeon).", "r²SCAN relaxation and single point of a guest at one site, in the DFT code, 6 runs (240 atoms): 491 to 1,380 s each on 16 vCPUs (Intel Xeon).", "HSE06 single points on r²SCAN's structures, in the DFT code (240 atoms): 3,751 s on 32 vCPUs (AMD EPYC 9755).", "PBEsol search for the perfect crystal's volume, in the DFT code (4 atoms): 4 s on 8 vCPUs (AMD EPYC).", "PBEsol single points on r²SCAN's structures, in the DFT code, 3 runs (240 atoms): 244 to 288 s each on 16 vCPUs (Intel Xeon, Intel Xeon 6975P-C)."]}